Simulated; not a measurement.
{"series": "Wet etching by H₃O⁺ (hydrolysis), with 3 further water molecules: B–NHB(NH₂)₂, with NH₂ or OH on the centre", "what_changes": "the number of OH groups on the centre", "about": "These values are gathered from the members' own records, and the series may have further members that aren't given here. A pair of members is compared in the methods that have both. The methods disagree on it if two put it in opposite orders, each by more than any stated margin, and it's otherwise too close to tell if one is within that margin. Signs are counted likewise. A percentage is null where the mean size is within the margin. Agreement between methods doesn't show that they're right.", "quantities": [{"quantity": "the free-energy barrier at 25 °C, in kJ/mol, as the largest rise from the separate reactants, their complex or an intermediate", "methods_and_checks": ["Each cluster is a free molecule, whose name gives the bond that breaks after a dash, or as atoms 1 and 2 of its SMILES, and one step's rate isn't a film's etch rate. The functionals' values are def2-TZVPD single points by PySCF 2.15.1, in SMD water unless another continuum is named, on B3LYP-D4's structures, which a learned potential proposed, and with B3LYP-D4's vibrations. Any CCSD(T) is Psi4 1.11's DLPNO, with MP2's correction to the basis limit and ωB97M-V's solvation. The separate reactants are the cluster alone, and the etchant with its waters, each at 1 mol/L but for water, which is pure. Every method's barrier is along the path whose top is the lowest found by ωB97M-V, though it may start from a minimum beside that path, and every method's highest free energy is on that same path, which needn't be the lowest by the other methods. These calculations missed their check against measurements. ωB97M-V's barriers are 13 kJ/mol (17%) off on average for molecules in water, and order 49 of 53 clearly different pairs rightly, but its differences are about as far off as the measured ones are large. Against films' etch rates it's 27 kJ/mol (30%) off for Si, Ge and their compounds, and 44 (54%) too low for metals' oxides. It orders only 24 of 35 clear pairs of films rightly, and wrongly makes nitride faster than silica in dilute HF, and Ge slower than Si in H₂O₂.", "Water's own path also runs in such a bath, so a barrier above water's doesn't mean that this etchant slows the step."]}, {"quantity": "the path's highest free energy above the separate reactants at 25 °C, in kJ/mol", "methods_and_checks": ["Each cluster is a free molecule, whose name gives the bond that breaks after a dash, or as atoms 1 and 2 of its SMILES, and one step's rate isn't a film's etch rate. The functionals' values are def2-TZVPD single points by PySCF 2.15.1, in SMD water unless another continuum is named, on B3LYP-D4's structures, which a learned potential proposed, and with B3LYP-D4's vibrations. Any CCSD(T) is Psi4 1.11's DLPNO, with MP2's correction to the basis limit and ωB97M-V's solvation. The separate reactants are the cluster alone, and the etchant with its waters, each at 1 mol/L but for water, which is pure. Every method's barrier is along the path whose top is the lowest found by ωB97M-V, though it may start from a minimum beside that path, and every method's highest free energy is on that same path, which needn't be the lowest by the other methods. These calculations missed their check against measurements. ωB97M-V's barriers are 13 kJ/mol (17%) off on average for molecules in water, and order 49 of 53 clearly different pairs rightly, but its differences are about as far off as the measured ones are large. Against films' etch rates it's 27 kJ/mol (30%) off for Si, Ge and their compounds, and 44 (54%) too low for metals' oxides. It orders only 24 of 35 clear pairs of films rightly, and wrongly makes nitride faster than silica in dilute HF, and Ge slower than Si in H₂O₂.", "Water's own path also runs in such a bath, so a barrier above water's doesn't mean that this etchant slows the step."], "members": [{"member": "B(NH₂)₂–NHB(NH₂)₂", "ωB97M-V": 22.3, "PBE0-D3(BJ)": 20.6, "r²SCAN-D4": 18.1, "LC-ωPBE-D3(BJ)": 23.8, "ωB97M-V in C-PCM": 20.6}, {"member": "B(NH₂)(OH)–NHB(NH₂)₂", "ωB97M-V": 16.7, "PBE0-D3(BJ)": 15.5, "r²SCAN-D4": 13.3, "LC-ωPBE-D3(BJ)": 19.6, "ωB97M-V in C-PCM": 17.0}, {"member": "B(OH)₂–NHB(NH₂)₂", "ωB97M-V": 34.2, "PBE0-D3(BJ)": 38.4, "r²SCAN-D4": 34.8, "LC-ωPBE-D3(BJ)": 39.3, "CCSD(T)": 37.0, "ωB97M-V in C-PCM": 29.6}], "agreement": {"margin": 4.0, "all methods": {"on_each_member's_sign": {"agree": 3, "disagree": 0}, "on_each_pair's_order": {"agree": 2, "disagree": 0, "too_close_to_tell": 1}}, "PBE0-D3(BJ) against ωB97M-V": {"on_each_member's_sign": {"agree": 3, "disagree": 0}, "on_each_pair's_order": {"agree": 3, "disagree": 0}, "mean_difference": 0.433, "mean_absolute_difference_as_percent_of_the_mean_size": 9.7, "mean_absolute_difference_in_changes_between_members_as_percent_of_their_mean_size": 33.7}, "r²SCAN-D4 against ωB97M-V": {"on_each_member's_sign": {"agree": 3, "disagree": 0}, "on_each_pair's_order": {"agree": 3, "disagree": 0}, "mean_difference": -2.33, "mean_absolute_difference_as_percent_of_the_mean_size": 11.2, "mean_absolute_difference_in_changes_between_members_as_percent_of_their_mean_size": 27.4}, "LC-ωPBE-D3(BJ) against ωB97M-V": {"on_each_member's_sign": {"agree": 3, "disagree": 0}, "on_each_pair's_order": {"agree": 3, "disagree": 0}, "mean_difference": 3.17, "mean_absolute_difference_as_percent_of_the_mean_size": 13.0, "mean_absolute_difference_in_changes_between_members_as_percent_of_their_mean_size": 20.6}, "ωB97M-V in C-PCM against ωB97M-V": {"on_each_member's_sign": {"agree": 3, "disagree": 0}, "on_each_pair's_order": {"agree": 2, "disagree": 0, "too_close_to_tell": 1}, "mean_difference": -2.0, "mean_absolute_difference_as_percent_of_the_mean_size": 9.0, "mean_absolute_difference_in_changes_between_members_as_percent_of_their_mean_size": 28.0}}}]}